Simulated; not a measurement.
{"formula": "CoTa2S5", "space_group": "Cmcm", "property": "orbital make-up of the electronic states", "method": {"name": "r²SCAN+rVV10, with Löwdin's projections of the states", "program": "our DFT code", "known_error": "In our tests on 61 crystals, our DFT code and VASP agreed within 0.05 eV on a centre and 1 point on a share nine times in ten, but another choice of orbitals often changes a share by 10 to 60% of itself, and typically moves a centre by 0.1 eV, or by 0.3 for an early metal's d and 0.7 for a metal's p."}, "notes": ["Our DFT code projects the states on free atoms' orbitals, made orthogonal by Löwdin's method, and our own script averages over energy, so counts and shares are approximate.", "A shell's centre is the mean energy of the middle 80% of its filled states, over all its element's atoms, and its marks are the means around their 10% and 90% points. Its count includes its share of the bonds, so a formally empty shell has one too.", "Energies are from the Fermi level, and states are counted down to −12 eV, or −17 for Ta 5d and S 3p. A shell may have gaps between its marks, so its centre is a mean and needn't be a level. Weight in a distant band can pull a mark far out, and the centre too.", "Densities of states are of both spins, and are converged to about 5%, except beside narrow peaks and in dips. Those at the Fermi level are averaged over about 0.1 eV, so beside a steep edge they take in its tail.", "The rest of the states lies in shells that aren't named, such as most elements' outer s, or in no orbital, as between the atoms. Most metals' empty p shells aren't projected on, so their neighbours' counts and shares take in part of that weight.", "These states are calculated without spin–orbit coupling, which would split Ta 5d.", "The remaining notes are on the crystal's structure and ground state.", "r²SCAN+rVV10 can give a metal moments that are too large, or that the real one lacks, and can choose the wrong order."], "caution": "The crystal's structure or ground state is in some doubt; see the notes after the results.", "values": {"filled_shells": {"Co 3d": {"electrons_per_atom": 7.7, "centre_eV": -2.55, "lower_mark_eV": -4.9, "upper_mark_eV": -0.8}, "Ta 5d": {"electrons_per_atom": 3.8, "centre_eV": null, "lower_mark_eV": null, "upper_mark_eV": -1.1}, "S 3p": {"electrons_per_atom": 4.5, "centre_eV": -3.72, "lower_mark_eV": -5.9, "upper_mark_eV": -1.4}}, "states_at_the_fermi_level_per_eV_per_atom": 0.13, "mean_states_per_eV_per_atom_in_ranges_from_the_fermi_level": {"−1.5 to 0 eV": 0.5, "−0.3 to 0 eV": 0.27, "0 to 0.3 eV": 0.14, "0 to 1.5 eV": 0.33}, "shares_at_the_fermi_level_percent": {"Co 3d": 57, "S 3p": 25, "Ta 5d": 15, "the rest": 4}, "states_at_the_fermi_level_per_eV_per_atom_of_its_element": {"Co 3d": 0.6, "Ta 5d": 0.078, "S 3p": 0.052}}, "structure": {"cell": {"a": 3.359, "b": 12.354, "c": 15.127}, "sites": [["Co", "4c", 0, 0.1943, 0.25], ["Ta", "8f", 0, 0.2797, 0.6078], ["S", "4c", 0, 0.8171, 0.25], ["S", "8f", 0, 0.0825, 0.1354], ["S", "8f", 0, 0.3505, 0.05]], "relaxed_in": "r²SCAN+rVV10", "starting_structure": "a guess, made by putting other elements into another crystal's structure, and relaxing or resizing it with learned potentials"}, "ground_state": {"method": "r²SCAN+rVV10", "program": "our DFT code", "energy_above_hull_meV_per_atom": 38, "magnetic_order": "antiferromagnetic"}, "notes_on_the_results": {"notes": ["Part of Ta 5d lies far down, among the s bands, which pull its lower mark down to −10.4 eV, and can pull its centre too, which comes out at −4.12 eV, so neither is given as a value.", "Within 1.5 eV of the Fermi level the density of states, per eV and atom and averaged over about 0.1 eV, is highest (0.91) at −1.15 eV. Within 1.5 eV of the Fermi level it is lowest (0.12) at +0.15 eV.", "The remaining notes are on the crystal's structure and ground state.", "The ground state's bands, in r²SCAN+rVV10, touch or overlap only slightly, and that functional can close a real gap."]}, "run_times": {"this_property": ["Our DFT code, r²SCAN+rVV10 single point with density of states (16 atoms, 363 k-points, 2,000-point k-mesh for the density of states, spin-polarised): 4.9 min on 16 vCPUs (AMD EPYC)."]}}